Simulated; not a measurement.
{"material": "Fddd TiGe₂(111) on C2/m As₂Te₃(001)", "family": "metals on semiconductors and insulators", "design": {"substrate": "As2Te3", "film": "TiGe2", "fit": 1}, "method": "One abrupt interface between two stoichiometric slabs in vacuum, at 0 K, with the film strained to the substrate. Indices are on the axes of each space group's standard setting. Each crystal was relaxed beforehand in r²SCAN+rVV10 in VASP. The learned potential PET-MAD ranked its faces and endings, and with D3 chose the arrangement, and but for magnetic metals and some other magnets set the film's thinning and inner displacements and each slab's far face, which DFT holds as they are. r²SCAN+rVV10 in our DFT code (PAW, 480 eV, dipole correction) relaxed up to 6 Å on each side of the interface, and the same atoms of each slab alone, for up to three pairs of endings. The values are those of the pair with the highest work of separation less the cost of its two cuts, which is the potential's less what the bare slabs gain in DFT. Band edges are those of the unstrained bulk crystals in HSE06, plus any spin–orbit shift from r²SCAN in VASP, lined up by the atoms' potentials in each slab's middle, and followed to the interface along any field there.", "check_against_measurements": {"summary": "The barriers were compared with published measurements on 249 pairs, whatever face was measured and with a pair's two barriers related by its measured gap, and were 0.45 eV off for electrons and 0.53 for holes (root mean square), with the largest misses on wide gaps. Their differences between two substrates under one metal beat predicting none, though for electrons only narrowly without the gaps of over 5 eV, but those between two metals on one substrate didn't: they were 0.44 eV off against 0.38, though 70% of those measured at 0.2 eV or more had the right sign. The works were compared with those of 62 pairs, mostly from liquid drops on ceramics or glass and then raised by 28% (the median by which the solid metals' calculated surface energies exceed their liquids' measured surface tensions), and were 0.76 J/m² too high on average, most of all on nitrides, SiC and diamond, and their differences were worse than predicting none (1.04 against 0.54 J/m²). The dipole is unchecked. Where two metals' barriers were calculated to differ by 0.65 eV or more, the measured difference was typically a third of that, so a ranking of metals is the calculation's, and may not hold in real contacts. The 25 electron barriers that were calculated at 0.6 eV or less, with 1.5 eV or more for holes, were 0.5 eV too low on average. About a fifth of the library was added after this comparison: most of its magnets, ordered alloys and semimetals, every crystal of over 24 atoms, and those with Pr, Nd or a noble gas. Eleven electron barriers with those metals, seven of them Cr's, were then 0.77 eV off, or 0.43 without Cr on BN, which was 2.2 eV too low. Three more were stopped unfinished.", "properties": {"electron barrier": {"bar": "missed, with an error in a change of substrate of 0.63 eV, against a bar of 0.40 and 1.31 for predicting no change", "least_change_taken_as_resolved": "0.65 eV"}, "hole barrier": {"bar": "missed, with an error in a change of substrate of 0.80 eV, against a bar of 0.40 and 1.71 for predicting no change", "least_change_taken_as_resolved": "0.8 eV"}}, "failed": {"a barrier's change between two metals on one substrate": "an error of 0.44 eV, against a bar of 0.40 and 0.38 for predicting no change", "work of separation": "an error in a change of 1.04 J/m², against a bar of 0.45 and 0.54 for predicting no change"}}, "known_limit": "Against measurements of liquid metals on crystals with a gap, this method's works of separation did worse than predicting no change. They are those of ideal, clean faces, and can be many times the measured ones, above all on diamond, SiC and nitrides. Our DFT code often warns that a k-mesh, which is shifted off Γ, lacks the crystal's symmetry. For 107 bulk crystals with that warning, the HSE06 gaps were within 0.1 eV of VASP's. Its effect on the slabs is untested.", "warnings": ["Spin–orbit coupling may close or invert As₂Te₃'s gap, which these edges don't allow for, so they may be out by a few tenths of an eV.", "Nothing tests how far the two crystals would react in time, or whether this interface could be grown. Other faces, endings or oxygen contents can give very different values."], "caution": "Some of these results are doubtful; see the notes after them.", "substrate": {"formula": "As2Te3", "space_group": "C2/m", "lattice_lengths_A": [14.653, 4.022, 10.022], "face": "(001)", "cells_in_the_ending": 1, "outer_planes_before_relaxing": "As, Te at 1.0 Å, Te at 1.5 Å, As at 3.0 Å", "on_the_relaxed_bare_face": "each element's outermost atom lies at a depth of 0.0 Å for As and 0.8 Å for Te", "hse06_gap_eV": 0.67, "r2scan_rvv10_gap_without_spin_orbit_coupling_eV": 0.57, "spin_orbit_coupling_included": true, "bare_ionisation_energy_eV": 4.89, "bare_electron_affinity_eV": 4.23}, "film": {"formula": "TiGe2", "space_group": "Fddd", "lattice_lengths_A": [5.016, 8.589, 8.74], "face": "(111)", "cells_in_the_ending": 1, "outer_planes_before_relaxing": "Ge, Ge at 1.0 Å, Ti at 1.3 Å, Ti at 2.3 Å", "on_the_relaxed_bare_face": "each element's outermost atom lies at a depth of 0.0 Å for Ge and 1.1 Å for Ti", "note": "The lattice lengths are the unstrained crystal's, and the bare levels the strained film's.", "bare_work_function_eV": 4.44}, "fit": "5 cells of TiGe₂(111) on 4 of As₂Te₃(001), with [2-1-1] along [1-10], in 117.9 Å² and 210 atoms; the film is strained by +1.4% and −4.2% in the plane and +0.9% along its normal", "values": {"electron_barrier_eV": 0.23, "hole_barrier_eV": 0.43, "work_of_separation_J_per_m2": 0.61, "shortest_distance_across_A": 2.47, "interface_dipole_eV": -0.02}, "standard_errors": {}, "definitions": {"electron_barrier_eV": "The substrate's conduction edge less the Fermi level.", "hole_barrier_eV": "The Fermi level less the substrate's valence edge.", "work_of_separation_J_per_m2": "The energy to part the interface into two relaxed slabs, with the film still strained.", "shortest_distance_across_A": "The shortest distance between an atom of the substrate and one of the film.", "interface_dipole_eV": "How far joining raises the film's levels against the substrate's, from where a common vacuum level puts them."}, "search": ["the learned potential PET-MAD, with D3's dispersion, relaxed 32 placings, and has a work of separation of 0.70 J/m² for this one", "As₂Te₃ ends, before relaxing and in one cell of its face, in As, Te at 1.0 Å, Te at 1.5 Å, As at 3.0 Å", "TiGe₂ ends, before relaxing and in one cell of its face, in Ge, Ge at 1.0 Å, Ti at 1.3 Å, Ti at 2.3 Å"], "other_endings": [], "bonding": "shortest distance across 2.47 Å (Ge–As, the film's atom first); contacts within 1.17 times their covalent radii and 0.7 Å of both atoms' shortest: Ge–As 1.7 per nm² at 2.47–2.52 Å, Ti–As 2.5 per nm² at 2.64–2.75 Å, Ge–Te 2.5 per nm² at 2.69–2.90 Å, Ti–Te 0.8 per nm² at 3.13 Å", "structure": {"cell_A": [[2.011, 7.327, 0.0], [-14.076, 7.327, 0.0], [0.0, 0.0, 56.0]], "symbols": "As Te Te As Te Te As Te Te As As Te Te As Te Te As Te Te As As Te Te As Te Te As Te Te As As Te Te As Te Te As Te Te As As Te Te As Te Te As Te Te As As Te Te As Te Te As Te Te As As Te Te As Te Te As Te Te As As Te Te As Te Te As Te Te As As Te Te As Te Te As Te Te As As Te Te As Te Te As Te Te As As Te Te As Te Te As Te Te As As Te Te As Te Te As Te Te As Ge Ge Ti Ti Ge Ge Ge Ge Ti Ti Ge Ge Ge Ge Ti Ti Ge Ge Ge Ge Ti Ti Ge Ge Ge Ge Ti Ti Ge Ge Ge Ge Ti Ti Ge Ge Ge Ge Ti Ti Ge Ge Ge Ge Ti Ti Ge Ge Ge Ge Ti Ti Ge Ge Ge Ge Ti Ti Ge Ge Ge Ge Ti Ti Ge Ge Ge Ge Ti Ti Ge Ge Ge Ge Ti Ti Ge Ge Ge Ge Ti Ti Ge Ge Ge Ge Ti Ti Ge Ge", "substrate_atoms": 120, "positions_from_the_learned_potential_A": [[-10.04, 6.98, 7.49], [-10.05, 9.43, 8.34], [-10.04, 13.23, 8.93], [-8.05, 8.63, 10.31], [-8.04, 11.13, 11.4], [-10.06, 7.62, 12.06], [-10.05, 10.15, 13.16], [-10.05, 12.77, 14.62], [-8.04, 9.25, 15.09], [-8.04, 11.68, 16.11], [-10.05, 7.87, 17.37], [-10.05, 10.3, 18.39], [-12.06, 6.78, 18.87], [-8.04, 9.4, 20.33], [-8.04, 11.93, 21.41], [-10.05, 8.43, 22.06], [-10.05, 10.96, 23.15], [-10.05, 13.58, 24.61], [-8.04, 10.06, 25.08], [-8.04, 12.49, 26.1], [-10.05, 8.68, 27.36], [-10.05, 11.11, 28.38], [-8.04, 7.59, 28.86], [-8.04, 10.21, 30.32], [-10.02, 5.36, 31.53], [-10.07, 9.19, 32.03], [-10.15, 11.64, 33.26], [-12.19, 7.08, 34.72], [-8.03, 10.67, 35.06], [-10.06, 5.89, 35.68], [-6.02, 6.98, 7.49], [-6.03, 9.43, 8.34], [-8.03, 5.91, 8.93], [-4.03, 8.63, 10.31], [-6.03, 3.81, 11.4], [-6.03, 7.62, 12.06], [-6.03, 10.15, 13.16], [-8.04, 5.44, 14.62], [-4.02, 9.25, 15.09], [-6.03, 4.35, 16.11], [-6.03, 7.87, 17.37], [-6.03, 10.3, 18.39], [-8.04, 6.78, 18.87], [-4.02, 9.4, 20.33], [-6.03, 4.61, 21.41], [-6.03, 8.43, 22.06], [-6.03, 10.96, 23.15], [-8.04, 6.25, 24.61], [-4.02, 10.06, 25.08], [-6.03, 5.16, 26.1], [-6.03, 8.68, 27.36], [-6.03, 11.11, 28.38], [-4.02, 7.59, 28.86], [-4.02, 10.21, 30.32], [-6.09, 5.42, 31.38], [-6.0, 9.19, 32.06], [-7.99, 4.37, 33.13], [-7.95, 7.17, 34.53], [-5.89, 3.6, 35.49], [-5.93, 6.19, 36.0], [-12.05, 14.3, 7.49], [0.0, 2.1, 8.34], [0.01, 5.91, 8.93], [-12.07, 8.63, 10.31], [-12.06, 11.13, 11.4], [-0.0, 0.3, 12.06], [-0.0, 2.82, 13.16], [-0.0, 5.44, 14.62], [-12.06, 9.25, 15.09], [-12.06, 11.68, 16.11], [-0.0, 0.54, 17.37], [-0.0, 2.98, 18.39], [0.0, 6.78, 18.87], [-12.06, 9.4, 20.33], [-12.06, 11.93, 21.41], [-0.0, 1.1, 22.06], [-0.0, 3.63, 23.15], [-0.0, 6.25, 24.61], [-12.06, 10.06, 25.08], [-12.06, 12.49, 26.1], [-0.0, 1.35, 27.36], [-0.0, 3.79, 28.38], [-12.06, 7.59, 28.86], [-12.06, 10.21, 30.32], [-12.0, 12.74, 31.41], [-0.0, 1.91, 32.04], [0.07, 4.5, 33.25], [-0.03, 7.08, 34.68], [-12.18, 10.65, 35.1], [-12.44, 12.4, 37.09], [-2.0, 6.98, 7.49], [-4.02, 2.1, 8.34], [-4.01, 5.91, 8.93], [-2.01, 1.3, 10.31], [-2.01, 3.81, 11.4], [-2.01, 7.62, 12.06], [-4.02, 2.82, 13.16], [-4.02, 5.44, 14.62], [-2.01, 1.92, 15.09], [-2.01, 4.35, 16.11], [-2.01, 7.87, 17.37], [-4.02, 2.98, 18.39], [-4.02, 6.78, 18.87], [-2.01, 2.07, 20.33], [-2.01, 4.61, 21.41], [-2.01, 8.43, 22.06], [-4.02, 3.63, 23.15], [-4.02, 6.25, 24.61], [-2.01, 2.73, 25.08], [-2.01, 5.16, 26.1], [-2.01, 8.68, 27.36], [-4.02, 3.79, 28.38], [0.0, 7.59, 28.86], [-2.01, 2.88, 30.32], [-2.05, 5.42, 31.41], [-2.02, 9.24, 32.02], [-4.0, 4.48, 33.05], [-3.97, 7.18, 34.42], [-2.01, 3.48, 34.89], [-2.05, 6.01, 35.91], [-1.78, 1.03, 48.51], [-13.31, 7.93, 47.83], [1.05, 6.02, 47.4], [-1.82, 7.5, 46.53], [-1.4, 1.11, 46.04], [-0.25, 5.56, 45.2], [-11.88, 13.82, 44.87], [-0.68, 8.0, 43.85], [-0.26, 1.61, 43.55], [0.95, 6.09, 42.58], [-12.74, 7.02, 42.22], [-1.49, 1.18, 41.25], [-1.04, 6.52, 40.86], [-12.02, 13.86, 39.96], [0.47, 4.53, 39.43], [-0.27, 1.64, 38.78], [-0.0, 7.1, 38.3], [-13.05, 7.12, 37.28], [-11.83, 11.29, 48.51], [-9.29, 10.86, 47.83], [-11.02, 8.95, 47.4], [0.19, 3.11, 46.53], [-11.45, 11.37, 46.04], [-12.31, 8.49, 45.2], [-9.87, 9.43, 44.87], [-12.74, 10.94, 43.85], [-10.31, 11.87, 43.55], [-11.1, 9.02, 42.59], [-8.7, 9.98, 42.25], [-11.57, 11.48, 41.23], [-13.13, 9.48, 40.96], [-9.97, 9.5, 40.05], [-11.6, 7.49, 39.67], [-10.4, 11.98, 38.73], [-11.98, 9.91, 38.33], [-9.42, 9.73, 37.51], [-5.8, 9.82, 48.51], [-3.26, 9.4, 47.83], [-4.98, 7.48, 47.4], [-7.85, 8.97, 46.53], [-5.42, 9.91, 46.04], [-6.28, 7.02, 45.2], [-3.84, 7.96, 44.87], [-6.71, 9.47, 43.85], [-4.28, 10.4, 43.55], [-5.07, 7.58, 42.57], [-2.64, 8.5, 42.26], [-5.5, 10.03, 41.25], [-7.07, 8.04, 40.92], [-3.96, 8.06, 40.13], [-5.52, 6.07, 39.49], [-4.32, 10.46, 38.64], [-6.11, 8.59, 38.25], [-3.63, 8.07, 37.68], [-9.82, 6.89, 48.51], [-7.28, 6.47, 47.83], [-6.99, 11.88, 47.4], [-9.86, 13.36, 46.53], [-9.44, 6.98, 46.04], [-8.29, 11.42, 45.2], [-7.86, 5.03, 44.87], [-10.73, 6.54, 43.85], [-8.3, 7.47, 43.55], [-7.07, 11.96, 42.58], [-6.66, 5.59, 42.3], [-9.52, 7.08, 41.27], [-9.1, 12.41, 40.93], [-7.95, 5.17, 40.19], [-7.54, 10.49, 39.59], [-8.38, 7.61, 38.75], [-10.23, 5.83, 38.15], [-7.81, 5.06, 37.77], [-3.79, 5.43, 48.51], [-1.25, 5.0, 47.83], [-2.97, 3.09, 47.4], [-5.84, 4.57, 46.53], [-3.41, 5.51, 46.04], [-4.27, 2.63, 45.2], [-1.83, 3.56, 44.87], [-4.7, 5.07, 43.85], [-2.27, 6.0, 43.55], [-3.07, 3.17, 42.57], [-0.66, 4.11, 42.3], [-3.51, 5.62, 41.23], [-5.08, 3.63, 40.88], [-1.94, 3.64, 40.15], [-1.53, 8.99, 39.56], [-2.32, 6.05, 38.64], [-4.02, 4.11, 38.26], [-1.57, 3.53, 37.65]], "relaxed_positions_A": [[-10.04, 6.98, 7.49], [-10.05, 9.43, 8.34], [-10.04, 13.23, 8.93], [-8.05, 8.63, 10.31], [-8.04, 11.13, 11.4], [-10.06, 7.62, 12.06], [-10.05, 10.15, 13.16], [-10.05, 12.77, 14.62], [-8.04, 9.25, 15.09], [-8.04, 11.68, 16.11], [-10.05, 7.87, 17.37], [-10.05, 10.3, 18.39], [-12.06, 6.78, 18.87], [-8.04, 9.4, 20.33], [-8.04, 11.93, 21.41], [-10.05, 8.43, 22.06], [-10.05, 10.96, 23.15], [-10.05, 13.58, 24.61], [-8.04, 10.06, 25.08], [-8.04, 12.49, 26.1], [-10.05, 8.68, 27.36], [-10.05, 11.11, 28.38], [-8.04, 7.59, 28.86], [-8.04, 10.21, 30.32], [-10.04, 5.36, 31.53], [-10.07, 9.19, 32.03], [-10.14, 11.62, 33.27], [-12.17, 7.11, 34.72], [-7.99, 10.64, 35.12], [-10.03, 5.92, 35.69], [-6.02, 6.98, 7.49], [-6.03, 9.43, 8.34], [-8.03, 5.91, 8.93], [-4.03, 8.63, 10.31], [-6.03, 3.81, 11.4], [-6.03, 7.62, 12.06], [-6.03, 10.15, 13.16], [-8.04, 5.44, 14.62], [-4.02, 9.25, 15.09], [-6.03, 4.35, 16.11], [-6.03, 7.87, 17.37], [-6.03, 10.3, 18.39], [-8.04, 6.78, 18.87], [-4.02, 9.4, 20.33], [-6.03, 4.61, 21.41], [-6.03, 8.43, 22.06], [-6.03, 10.96, 23.15], [-8.04, 6.25, 24.61], [-4.02, 10.06, 25.08], [-6.03, 5.16, 26.1], [-6.03, 8.68, 27.36], [-6.03, 11.11, 28.38], [-4.02, 7.59, 28.86], [-4.02, 10.21, 30.32], [-6.08, 5.42, 31.36], [-6.01, 9.2, 32.02], [-8.0, 4.41, 33.06], [-7.94, 7.15, 34.42], [-5.84, 3.59, 35.59], [-5.93, 6.23, 35.97], [-12.05, 14.3, 7.49], [0.0, 2.1, 8.34], [0.01, 5.91, 8.93], [-12.07, 8.63, 10.31], [-12.06, 11.13, 11.4], [-0.0, 0.3, 12.06], [0.0, 2.82, 13.16], [0.0, 5.44, 14.62], [-12.06, 9.25, 15.09], [-12.06, 11.68, 16.11], [0.0, 0.54, 17.37], [0.0, 2.98, 18.39], [0.0, 6.78, 18.87], [-12.06, 9.4, 20.33], [-12.06, 11.93, 21.41], [0.0, 1.1, 22.06], [0.0, 3.63, 23.15], [0.0, 6.25, 24.61], [-12.06, 10.06, 25.08], [-12.06, 12.49, 26.1], [0.0, 1.35, 27.36], [0.0, 3.79, 28.38], [-12.06, 7.59, 28.86], [-12.06, 10.21, 30.32], [-11.98, 12.73, 31.45], [0.01, 1.91, 32.04], [0.09, 4.49, 33.28], [-0.02, 7.06, 34.68], [-12.18, 10.68, 35.13], [-12.49, 12.46, 37.12], [-2.0, 6.98, 7.49], [-4.02, 2.1, 8.34], [-4.01, 5.91, 8.93], [-2.01, 1.3, 10.31], [-2.01, 3.81, 11.4], [-2.01, 7.62, 12.06], [-4.02, 2.82, 13.16], [-4.02, 5.44, 14.62], [-2.01, 1.92, 15.09], [-2.01, 4.35, 16.11], [-2.01, 7.87, 17.37], [-4.02, 2.98, 18.39], [-4.02, 6.78, 18.87], [-2.01, 2.07, 20.33], [-2.01, 4.61, 21.41], [-2.01, 8.43, 22.06], [-4.02, 3.63, 23.15], [-4.02, 6.25, 24.61], [-2.01, 2.73, 25.08], [-2.01, 5.16, 26.1], [-2.01, 8.68, 27.36], [-4.02, 3.79, 28.38], [0.0, 7.59, 28.86], [-2.01, 2.88, 30.32], [-2.02, 5.43, 31.37], [-2.01, 9.25, 32.02], [-3.92, 4.49, 33.02], [-3.98, 7.2, 34.38], [-2.0, 3.43, 34.87], [-2.05, 6.01, 35.92], [-1.78, 1.04, 48.55], [-13.32, 7.95, 47.87], [1.05, 6.03, 47.45], [-1.82, 7.52, 46.57], [-1.4, 1.13, 46.08], [-0.25, 5.57, 45.25], [-11.88, 13.84, 44.91], [-0.68, 8.02, 43.9], [-0.26, 1.62, 43.59], [0.92, 6.11, 42.62], [-12.76, 7.03, 42.26], [-1.48, 1.2, 41.27], [-1.05, 6.56, 40.89], [-12.01, 13.88, 39.97], [0.47, 4.57, 39.44], [-0.24, 1.63, 38.78], [-0.07, 7.18, 38.31], [-12.99, 7.09, 37.28], [-11.84, 11.3, 48.55], [-9.29, 10.88, 47.87], [-11.02, 8.96, 47.45], [0.19, 3.12, 46.57], [-11.45, 11.39, 46.08], [-12.31, 8.5, 45.25], [-9.87, 9.44, 44.91], [-12.74, 10.95, 43.9], [-10.31, 11.88, 43.59], [-11.13, 9.04, 42.63], [-8.73, 9.98, 42.28], [-11.57, 11.49, 41.27], [-13.11, 9.49, 40.96], [-9.97, 9.52, 40.04], [-11.57, 7.5, 39.67], [-10.38, 11.97, 38.77], [-11.97, 9.93, 38.29], [-9.36, 9.71, 37.49], [-5.8, 9.84, 48.55], [-3.26, 9.41, 47.87], [-4.98, 7.5, 47.45], [-7.85, 8.98, 46.57], [-5.42, 9.92, 46.08], [-6.28, 7.04, 45.25], [-3.84, 7.98, 44.91], [-6.71, 9.49, 43.9], [-4.28, 10.41, 43.59], [-5.07, 7.58, 42.61], [-2.66, 8.5, 42.28], [-5.51, 10.02, 41.3], [-7.07, 8.06, 40.95], [-3.96, 8.05, 40.1], [-5.55, 6.08, 39.59], [-4.33, 10.47, 38.65], [-6.12, 8.58, 38.3], [-3.56, 8.11, 37.65], [-9.82, 6.91, 48.55], [-7.28, 6.48, 47.87], [-6.99, 11.89, 47.45], [-9.86, 13.38, 46.57], [-9.44, 6.99, 46.08], [-8.29, 11.43, 45.25], [-7.86, 5.04, 44.91], [-10.73, 6.55, 43.9], [-8.3, 7.48, 43.59], [-7.1, 11.97, 42.62], [-6.67, 5.59, 42.33], [-9.53, 7.08, 41.31], [-9.12, 12.43, 40.98], [-7.95, 5.18, 40.22], [-7.54, 10.51, 39.63], [-8.4, 7.6, 38.81], [-10.21, 5.8, 38.19], [-7.76, 5.07, 37.8], [-3.79, 5.44, 48.55], [-1.25, 5.02, 47.87], [-2.97, 3.1, 47.45], [-5.84, 4.59, 46.57], [-3.41, 5.53, 46.08], [-4.27, 2.64, 45.25], [-1.83, 3.58, 44.91], [-4.7, 5.09, 43.9], [-2.27, 6.02, 43.59], [-3.07, 3.17, 42.61], [-0.68, 4.11, 42.32], [-3.51, 5.61, 41.28], [-5.09, 3.64, 40.92], [-1.94, 3.66, 40.15], [-1.56, 9.04, 39.63], [-2.33, 6.06, 38.65], [-4.04, 4.13, 38.25], [-1.59, 3.54, 37.65]], "largest_force_eV_per_A": 0.028}, "notes_on_the_results": {"warnings": ["The joined cell has rearranged, moving an atom of As in As₂Te₃ by 1.4 Å and an atom of Ge in TiGe₂ by 1.2 Å, and another search could end elsewhere.", "The crystals have begun to react or mix, and the values include that. These atoms have lost at least half of their shortest bonds to their own crystal, and are bonded to the other: 1 As of As₂Te₃ (from Te to Ge)."]}, "run_times": ["structure search with the learned potential PET-MAD and D3 (210 atoms): 576 s on 16 vCPUs (AMD EPYC).", "r²SCAN+rVV10 potentials and edges of a bulk crystal in our DFT code (10 atoms): 6 s on 16 vCPUs (AMD EPYC).", "HSE06 band edges of a bulk crystal in our DFT code (10 atoms): 19 s on 16 vCPUs (AMD EPYC).", "r²SCAN+rVV10 relaxation of a slab in our DFT code, 3 runs (90 to 210 atoms): 90 to 924 s each on 16 vCPUs (AMD EPYC).", "r²SCAN+rVV10 single point of a slab in our DFT code (210 atoms): 301 s on 60 vCPUs (AMD EPYC).", "r²SCAN+rVV10 single point of a slab in our DFT code, 2 runs (90 to 120 atoms): 98 to 356 s each on 16 vCPUs (AMD EPYC, Intel Xeon)."]}